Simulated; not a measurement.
{"property": "nucleation of a metal on a surface: a small cluster, flat against heaped", "metal": "Ru", "atoms": 6, "substrate": "hydroxylated monoclinic HfO₂(-111), with 2.3 terminal OH and 2.3 bridging OH per nm²", "series": ["Ru clusters on hydroxylated monoclinic HfO₂(-111), with 2.3 terminal OH and 2.3 bridging OH per nm², by the number of atoms", "Clusters of 6 atoms on hydroxylated monoclinic HfO₂(-111), with 2.3 terminal OH and 2.3 bridging OH per nm², by the metal", "Clusters of 6 Ru atoms, by the substrate"], "slab": "The slab was cut from the bulk crystal, with 3 trilayers, of which the lowest is held. Water was split on it, at places that were sought with the learned potential PET-MAD and ranked in r²SCAN+rVV10. Its back has the same ending, which is held too. Its cell has 126 atoms. A terminal OH can lean over to bridge two Hf at almost no change of energy, so an adsorbate can move it. On the like face of ZrO₂ every OH is bridging.", "method": "Plane-wave PAW DFT, with a dipole correction, a 2×2 k-mesh and 0.03 eV of Gaussian smearing, from which the energies are extrapolated to none. r²SCAN+rVV10 (cutoff 570 eV) chose the structures. PBEsol (510 eV) and rev-vdW-DF2 (510 eV) relaxed those again wherever they give a value, with no wider search. All are on r²SCAN+rVV10's lattice. HSE06+D3(BJ) (510 eV) gives single points on r²SCAN+rVV10's structures. In the DFT code each final energy had a search for lower electronic states with collinear spins, which doesn't try every magnetic order. There is no spin–orbit, zero-point or thermal term, and no vibrations were calculated. The free atom is in each method's lowest state, which needn't be the real atom's.", "search": "The learned potentials PET-MAD-S v1.6.0 and PET-OMat-S v1.0.0 (with D3) and a third one relaxed 530 random, grown and altered starts, and any that split or came within 4.3 Å of its periodic image was dropped. r²SCAN+rVV10 at 450 eV on a 1×1 k-mesh shifted off Γ began to relax 24 of their low structures, and went on with 10, of which 6 had the full settings. A potential also chose some of the relaxations' steps, but every structure here ends on DFT's own forces (at most 0.06 eV/Å, or 0.08 in the other relaxed methods).", "definitions": "A cluster is heaped if an atom sits on top of others, or stands over 1.2 Å above one and clearly further from the slab, so an upright one counts. Any other is called flat, and can be tilted, puckered or even three-dimensional. Either may be a saddle. One under which a bond of the slab has parted counts apart, as reacted. Reactions, alloying and defects weren't searched for. But for their difference, the energies are of the lower of flat and heaped, and a positive binding is a gain.", "known_errors": "This method missed our own marks against measurements. In r²SCAN+rVV10, dimers' binding on metals had a median error of 47% (0.09 eV; always guessing the measured median gives 34%), too strong in 6 of 14, with the right sign in 10 of 11 changes over 0.1 eV. Lone atoms' binding, nearly all on metals, had a median error of 26% (0.53 eV; always guessing the measured median gives 15%), too strong in 21 of 26, with the right sign in 48 of 62 changes over 0.1 eV. Whether the flat cluster of six is the lower gave the observed wetting in 50 of 59 pairs, and wrongly said 'wets' in 9 and 'does not wet' in 0, while guessing that metals alone are wetted gets 50. No nitride, silica or passivated face was among these. A search of twice the effort from another seed, on 25 random pairs of this sort, ended over 0.1 eV lower for 8 of 129 structures and as much higher for 1 (by at most 1.2 eV, or 11% of that one's binding against free atoms). It found 6 forms that the first hadn't, and missed 3. With a denser mesh (and a metal one layer thicker) or a wider sheet, the binding per atom of 12 clusters of four against free atoms moved by at most 0.09 eV (2%). Heaped less flat moved by at most 0.11 eV (10% of its mean size), but for one case whose new search missed the lowest heap, by 2.0 eV.", "doubts": ["Some of these results are doubtful; see the notes after them."], "note": "Its flat form's atoms differ in height by 0.9 Å, so that form isn't a level layer.", "energies_eV": {"heaped less flat, for the whole cluster (positive if flat is lower)": {"r²SCAN+rVV10": -3.13, "rev-vdW-DF2": -3.58, "HSE06+D3(BJ)": -2.56}, "binding per atom, against lone adatoms": {"r²SCAN+rVV10": 1.48, "rev-vdW-DF2": 1.89, "HSE06+D3(BJ)": 1.09}, "binding of the last atom, against a lone adatom": {"r²SCAN+rVV10": 2.48, "rev-vdW-DF2": 3.06}, "energy per atom over the bulk metal": {"r²SCAN+rVV10": 2.47, "rev-vdW-DF2": 2.42}, "binding per atom, against free atoms": {"r²SCAN+rVV10": 4.2, "rev-vdW-DF2": 4.74, "HSE06+D3(BJ)": 3.56}, "binding against two clusters, of 4 and 2 atoms": {"r²SCAN+rVV10": 4.0, "rev-vdW-DF2": 4.53}, "binding against two clusters, of 3 and 3 atoms": {"r²SCAN+rVV10": 4.17, "rev-vdW-DF2": 5.79}}, "agreement_on_the_sign": {"heaped less flat, for the whole cluster (positive if flat is lower)": "all 3 methods agree", "binding per atom, against lone adatoms": "all 3 methods agree"}, "changes_of_form": ["In PBEsol the flat cluster reacted with the surface.", "In PBEsol the heaped cluster reacted with the surface.", "Of the flat structures that r²SCAN+rVV10 followed, 3 became heaped and 2 reacted with the surface. So the one that is given may be barely stable, or a saddle."], "reacted_over_the_lowest_intact_in_r²SCAN+rVV10_eV": -0.44, "structures_in_r²SCAN+rVV10": {"surface_cell_ang": [[11.87, 0.0], [-4.94, 11.03]], "flat": {"shape": "three-dimensional", "raised_atoms": 0, "distances_between_neighbours_ang": [2.23, 2.26, 2.32, 2.41, 2.42, 2.54, 2.75, 3.25], "each_atom's_nearest_in_the_slab_ang": ["O 2.06, O 2.27", "O 2.12", "O 2.19", "O 2.35", "O 2.08", "O 2.09, O 2.12"], "heights_over_the_clean_slab's_highest_atom_but_H_ang": [0.5, 0.97, 0.65, 1.15, 0.24, 0.22], "largest_move_of_a_slab_atom_but_H_ang": 0.88, "bader_charge_e": 0.42, "atoms'_Hirshfeld_moments_muB": [-0.1, 1.2, -1.0, 1.5, 1.0, 1.3], "moment_of_the_cell_muB": 4.0, "highest_filled_and_lowest_empty_level_on_the_mesh_from_the_vacuum_eV": [-4.24, -3.65], "binding_within_the_cluster_lifted_off_and_frozen_eV": 15.04, "binding_of_that_frozen_cluster_to_the_slab_eV": 7.03, "distance_to_its_periodic_image_ang": 6.4, "atoms_from_its_middle_ang": ["Ru -1.27 0.48 -0.12", "Ru 1.04 -1.87 0.34", "Ru -1.20 -1.93 0.03", "Ru 0.86 0.53 0.53", "Ru 2.85 -0.24 -0.39", "Ru -2.27 3.03 -0.40"], "nearest_slab_atoms_ang": ["O -1.33 0.73 -2.16", "O 4.11 0.83 -1.64", "O -3.39 1.26 -0.42", "O -1.54 4.61 -1.61", "O 2.06 -3.53 -0.50", "O -2.21 -2.97 -1.61", "O 1.28 2.01 -1.25", "H 2.95 -3.58 -0.13", "Hf -0.46 2.74 -2.26", "Hf -0.90 -1.31 -2.53", "H -4.16 1.19 0.15", "Hf 2.26 0.86 -2.87", "H 1.81 2.80 -0.89", "Hf -3.29 4.55 -2.85", "Hf -3.43 1.23 -2.62", "Hf 2.18 -2.50 -2.45", "Hf 5.17 -1.06 -2.24", "O 1.01 -0.73 -2.85", "O 0.22 -3.15 -2.46", "O -2.17 2.80 -3.52", "O 3.47 -0.96 -3.46", "O -4.61 2.98 -2.65", "H 1.14 -4.92 -0.77", "O -4.38 5.43 -1.20", "H -4.44 -1.32 -0.67"]}, "heaped": {"shape": "three-dimensional", "raised_atoms": 2, "distances_between_neighbours_ang": [2.26, 2.29, 2.31, 2.32, 2.33, 2.39, 2.41, 2.42, 2.44, 3.25, 3.26], "each_atom's_nearest_in_the_slab_ang": ["O 2.13", "O 2.10", "O 2.23", "O 2.19, O 2.24", "H 3.52", "O 4.31"], "heights_over_the_clean_slab's_highest_atom_but_H_ang": [1.1, 0.8, 0.74, 0.33, 2.54, 2.89], "largest_move_of_a_slab_atom_but_H_ang": 2.28, "bader_charge_e": 0.27, "atoms'_Hirshfeld_moments_muB": [-0.2, -0.1, 1.2, 0.3, 1.4, 1.2], "moment_of_the_cell_muB": 4.0, "highest_filled_and_lowest_empty_level_on_the_mesh_from_the_vacuum_eV": [-3.89, -3.34], "binding_within_the_cluster_lifted_off_and_frozen_eV": 18.95, "binding_of_that_frozen_cluster_to_the_slab_eV": 6.25, "distance_to_its_periodic_image_ang": 9.2, "atoms_from_its_middle_ang": ["Ru 1.23 -1.26 -0.30", "Ru -1.01 -1.33 -0.60", "Ru 1.34 1.04 -0.66", "Ru -1.02 1.06 -1.07", "Ru -1.39 0.16 1.14", "Ru 0.86 0.32 1.49"], "nearest_slab_atoms_ang": ["O -1.48 -2.24 -2.44", "O 2.75 -2.34 -1.33", "O -1.50 3.12 -1.65", "O 2.05 2.71 -1.96", "O -0.48 1.58 -3.18", "H 3.61 -2.36 -0.89", "Hf -0.12 -0.48 -3.14", "O 1.91 0.14 -3.25", "H -1.90 3.77 -1.05", "H 2.58 3.48 -1.58", "Hf -2.56 2.02 -3.36", "H -3.65 -0.46 -1.49", "H 1.95 -4.01 -1.59", "O 0.99 -2.31 -3.29", "O -2.24 -0.08 -3.98"]}, "reacted": {"shape": "three-dimensional", "distances_between_neighbours_ang": [2.25, 2.28, 2.31, 2.32, 2.36, 2.36, 2.36, 2.4, 2.47, 3.25, 3.25, 3.28, 3.29], "each_atom's_nearest_in_the_slab_ang": ["O 2.13", "H 1.75", "H 2.92", "O 2.18", "H 1.76, O 1.90", "O 2.17"], "heights_over_the_clean_slab's_highest_atom_but_H_ang": [0.59, 3.08, 2.67, 0.73, 1.08, 0.99], "slab_bonds_parted": {"H–O": 1}, "largest_move_of_a_slab_atom_but_H_ang": 1.12, "bader_charge_e": 0.93, "atoms'_Hirshfeld_moments_muB": [0.0, -0.1, -0.2, 0.2, 0.2, -0.1], "moment_of_the_cell_muB": 0.0, "highest_filled_and_lowest_empty_level_on_the_mesh_from_the_vacuum_eV": [-3.63, -3.04], "distance_to_its_periodic_image_ang": 9.3, "atoms_from_its_middle_ang": ["Ru 1.29 -0.76 -0.93", "Ru 0.02 0.89 1.55", "Ru 0.31 -1.30 1.14", "Ru -1.05 -1.26 -0.79", "Ru -1.44 0.99 -0.45", "Ru 0.88 1.44 -0.53"], "nearest_slab_atoms_ang": ["H -1.71 0.81 1.28", "O -2.60 2.00 -1.56", "O 2.69 -2.29 -1.44", "O 2.07 2.37 -2.08", "O -1.56 -2.51 -2.50", "O 1.86 -0.26 -3.28", "Hf -0.20 -0.81 -3.32", "H 3.49 -2.37 -0.92", "H 2.59 3.21 -1.76", "H -3.79 -0.85 -1.55", "O -0.58 1.19 -3.29", "O 0.92 -2.68 -3.42", "Hf 0.27 3.11 -3.15", "Hf -2.69 1.62 -3.48", "Hf 2.92 -2.12 -3.54"]}}, "states_in_HSE06+D3(BJ)": {"flat": {"moment_of_the_cell_muB": 4.0, "highest_filled_and_lowest_empty_level_on_the_mesh_from_the_vacuum_eV": [-4.41, -3.12]}, "heaped": {"moment_of_the_cell_muB": 4.0, "highest_filled_and_lowest_empty_level_on_the_mesh_from_the_vacuum_eV": [-4.06, -2.79]}, "clean slab": {"band_edges_from_the_vacuum_on_a_2x2_mesh_through_Gamma_eV": [-7.74, -1.76]}, "D3's_part_of_heaped_less_flat_which_can_jump_with_coordination_eV": 0.58}, "lone_adatom": {"binding_against_the_free_atom_eV": {"r²SCAN+rVV10": 2.72, "PBEsol": 3.2, "rev-vdW-DF2": 2.85, "HSE06+D3(BJ)": 2.47}, "in_r²SCAN+rVV10": {"each_atom's_nearest_in_the_slab_ang": ["O 2.05, O 2.07"], "heights_over_the_clean_slab's_highest_atom_but_H_ang": [0.12], "largest_move_of_a_slab_atom_but_H_ang": 0.99, "bader_charge_e": 0.21, "atoms'_Hirshfeld_moments_muB": [1.9], "moment_of_the_cell_muB": 2.0, "highest_filled_and_lowest_empty_level_on_the_mesh_from_the_vacuum_eV": [-4.66, -2.92]}}, "free_atom's_unpaired_electrons": {"r²SCAN+rVV10": 4.0, "PBEsol": 4.0, "rev-vdW-DF2": 4.0, "HSE06+D3(BJ)": 4.0}, "bulk_metal_cohesive_energy_eV": {"r²SCAN+rVV10": 6.67, "PBEsol": 7.77, "rev-vdW-DF2": 7.16}, "clean_slab_in_r²SCAN+rVV10": {"band_edges_from_the_vacuum_on_a_2x2_mesh_through_Gamma_eV": [-7.01, -2.15]}, "other_runs": "Those of the lone adatom, the clean slab and the other references are in this pair's record of two atoms, and each smaller cluster's in its own.", "notes_on_the_results": {"doubts": ["The lone adatom is only metastable. A separate search found one that stretches or opens a bond of the surface, and is more strongly bound by 0.51 eV in PBEsol (14% of its binding), 0.48 eV in rev-vdW-DF2 (14% of its binding) and 0.47 eV in r²SCAN+rVV10 (15% of its binding).", "With 2, 3, 4, 5 and 6 Ru a reacted structure lies lower in r²SCAN+rVV10, so the intact ones that the energies use are only metastable.", "The program questioned the state or energy of the flat cluster in HSE06+D3(BJ) (dispersion_reference_change, unconfirmed_state) and the heaped cluster in HSE06+D3(BJ) (dispersion_reference_change)."]}, "run_times": ["relaxations with a learned potential, and not DFT, 5 runs (132 atoms): 2 to 43 s each on one shared H100.", "search for a cluster's structures on the learned potential PET-MAD-S v1.6.0 (132 atoms): 1,140 s on 8 vCPUs (Intel Xeon).", "search for a cluster's structures on the learned potential PET-OMat-S v1.0.0 (132 atoms): 1,198 s on 8 vCPUs (AMD EPYC).", "r²SCAN+rVV10 points of a first look at a cluster, in the DFT code, 6 runs (132 atoms): 728 to 995 s each on 8 vCPUs (AMD EPYC).", "r²SCAN+rVV10 points of a first look at a cluster (first steps chosen on PET-MAD-S v1.6.0, corrected to them), in the DFT code, 3 runs (132 atoms): 626 to 1,837 s each on 16 vCPUs (AMD EPYC, Intel Xeon).", "r²SCAN+rVV10 points of a first look at a cluster (first steps chosen on PET-OMat-S v1.0.0, corrected to them), in the DFT code, 2 runs (132 atoms): 743 to 1,385 s each on 16 vCPUs (Intel Xeon).", "r²SCAN+rVV10 points of a first look at a cluster, in the DFT code, 3 runs (132 atoms): 528 to 615 s each on 16 vCPUs (AMD EPYC, Intel Xeon).", "r²SCAN+rVV10 points of a first look at a cluster (first steps chosen on PET-OMat-S v1.0.0, corrected to them), in the DFT code, 7 runs (132 atoms): 954 to 2,301 s each on 8 vCPUs (AMD EPYC, Intel Xeon).", "r²SCAN+rVV10 points of a first look at a cluster (first steps chosen on PET-MAD-S v1.6.0, corrected to them), in the DFT code, 3 runs (132 atoms): 865 to 1,079 s each on 8 vCPUs (AMD EPYC).", "r²SCAN+rVV10 points that relax a cluster (first steps chosen on PET-OMat-S v1.0.0, corrected to them), in the DFT code, 5 runs (132 atoms): 754 to 1,606 s each on 8 vCPUs (AMD EPYC).", "r²SCAN+rVV10 points that relax a cluster (first steps chosen on PET-MAD-S v1.6.0, corrected to them), in the DFT code, 2 runs (132 atoms): 914 to 2,515 s each on 8 vCPUs (AMD EPYC).", "r²SCAN+rVV10 points that relax a cluster, in the DFT code, 3 runs (132 atoms): 465 to 3,158 s each on 8 vCPUs (AMD EPYC, AMD EPYC 9755).", "r²SCAN+rVV10 points that relax a cluster, with the search for lower states (first steps chosen on PET-OMat-S v1.0.0, corrected to them), in the DFT code, 2 runs (132 atoms): 8,833 to 8,855 s each on 16 vCPUs (Intel Xeon, Intel Xeon 6975P-C).", "r²SCAN+rVV10 points that relax a cluster, with the search for lower states, in the DFT code, 5 runs (132 atoms): 2,898 to 19,956 s each on 16 vCPUs (AMD EPYC, Intel Xeon).", "r²SCAN+rVV10 points that relax a cluster, with the search for lower states (first steps chosen on PET-MAD-S v1.6.0, corrected to them), in the DFT code (132 atoms): 2,711 s on 16 vCPUs (AMD EPYC).", "PBEsol points that relax a cluster, with the search for lower states (first steps chosen on PET-OMat-S v1.0.0, corrected to them), in the DFT code (132 atoms): 1,603 s on 16 vCPUs (AMD EPYC).", "rev-vdW-DF2 points that relax a cluster, with the search for lower states (first steps chosen on PET-OMat-S v1.0.0, corrected to them), in the DFT code (132 atoms): 1,886 s on 16 vCPUs (AMD EPYC).", "HSE06+D3(BJ) single point of a cluster on its slab, with the search for lower states, in the DFT code, 2 runs (132 atoms): 532 to 592 s each on one H100.", "r²SCAN+rVV10 single points of a cluster lifted off its slab, with the search for lower states, in the DFT code, 2 runs (6 atoms): 1,118 to 5,421 s each on 8 vCPUs (Intel Xeon).", "PBEsol points that relax a cluster, with the search for lower states, in the DFT code, 2 runs (132 atoms): 1,160 to 2,496 s each on 16 vCPUs (AMD EPYC, Intel Xeon).", "rev-vdW-DF2 points that relax a cluster, with the search for lower states, in the DFT code (132 atoms): 1,187 s on 16 vCPUs (AMD EPYC).", "HSE06+D3(BJ) single point, with no result as it ran out of memory: 19,747 s on 32 vCPUs (Intel Xeon)."]}